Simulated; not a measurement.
{"series": "The head-to-tail 90° wall on (011), a twin that exchanges b and c, by the operation (a,c,b), moving so that each oxygen stays within its own tetrahedron of cations, with Al in place of a cation paired with a vacancy of O, with a charge of +1, at (0, 0, 0) and (0.25, −0.25, −0.25) of the non-polar parent's cell, in a supercell of 264 sites", "what_changes": "the crystal", "about": "These values are gathered from the members' own records, and the series may have further members that aren't given here. A pair of members is compared in the methods that have both. The methods disagree on it if two put it in opposite orders, each by more than any stated margin, and it's otherwise too close to tell if one is within that margin. Signs are counted likewise. A percentage is null where the mean size is within the margin. Agreement between methods doesn't show that they're right.", "quantities": [{"quantity": "the defect's binding energy to the wall, in eV", "methods_and_checks": ["Plane-wave PAW DFT at 0 K in the DFT code. The structures are r²SCAN+rVV10's, and the other methods are single points on those, scaled to their own lattices. No measured binding energy was found. In cells of 1.5 to 2.25 times the area, those of 54 cases in wurtzites changed on average by 7% of their mean size (one more took another form), three in PbTiO₃ by 27% and nine in HfO₂ by 23%."], "members": [{"member": "HfO₂", "note": "The potential steps by 0.10 V at the wall, and the periodic cell distorts that, which can move this charged defect's energies by about 0.05 eV. At 3 of its places the flat wall was no minimum, and all or part of it moved with no barrier.", "r²SCAN+rVV10": 0.877, "r²SCAN": 0.857, "PBEsol": 0.783, "LDA": 0.81, "HSE06": 0.862}, {"member": "Hf₀.₅Zr₀.₅O₂ (ordered, in planes that alternate along a)", "note": "The potential steps by 0.17 V at the wall, and the periodic cell distorts that, which can move this charged defect's energies by about 0.08 eV. At 3 of its places the flat wall was no minimum, and all or part of it moved with no barrier.", "r²SCAN+rVV10": 0.777, "r²SCAN": 0.775, "PBEsol": 0.7, "LDA": 0.706, "HSE06": 0.805}], "agreement": {"margin": 0.02, "all methods": {"on_each_member's_sign": {"agree": 2, "disagree": 0}, "on_each_pair's_order": {"agree": 1, "disagree": 0}}, "r²SCAN against r²SCAN+rVV10": {"on_each_member's_sign": {"agree": 2, "disagree": 0}, "on_each_pair's_order": {"agree": 1, "disagree": 0}, "mean_difference": -0.011, "mean_absolute_difference_as_percent_of_the_mean_size": 1.3, "mean_absolute_difference_in_changes_between_members_as_percent_of_their_mean_size": 18.0}, "PBEsol against r²SCAN+rVV10": {"on_each_member's_sign": {"agree": 2, "disagree": 0}, "on_each_pair's_order": {"agree": 1, "disagree": 0}, "mean_difference": -0.0855, "mean_absolute_difference_as_percent_of_the_mean_size": 10.3, "mean_absolute_difference_in_changes_between_members_as_percent_of_their_mean_size": 17.0}, "LDA against r²SCAN+rVV10": {"on_each_member's_sign": {"agree": 2, "disagree": 0}, "on_each_pair's_order": {"agree": 1, "disagree": 0}, "mean_difference": -0.069, "mean_absolute_difference_as_percent_of_the_mean_size": 8.3, "mean_absolute_difference_in_changes_between_members_as_percent_of_their_mean_size": 4.0}, "HSE06 against r²SCAN+rVV10": {"on_each_member's_sign": {"agree": 2, "disagree": 0}, "on_each_pair's_order": {"agree": 1, "disagree": 0}, "mean_difference": 0.0065, "mean_absolute_difference_as_percent_of_the_mean_size": 2.6, "mean_absolute_difference_in_changes_between_members_as_percent_of_their_mean_size": 43.0}}}, {"quantity": "the highest climb to pass the defect, in the harder direction, less the clean wall's barrier, in eV", "methods_and_checks": ["Plane-wave PAW DFT at 0 K in the DFT code. The structures are r²SCAN+rVV10's, and the other methods are single points on those, scaled to their own lattices. These barriers are for a periodic cell, and none has been checked against a measurement. In AlN eight defects' effects on one changed by 100% of their mean size, on average, in a cell of twice the area."], "members": [{"member": "HfO₂", "note": "The potential steps by 0.10 V at the wall, and the periodic cell distorts that, which can move this charged defect's energies by about 0.05 eV. At 3 of its places the flat wall was no minimum, and all or part of it moved with no barrier. The wall rested on only one side of the defect, so no band passes it, and the highest climb is only an estimate from the clean barrier. Switching carries one part of the defect along, and a wall that leaves it behind wasn't calculated.", "r²SCAN+rVV10": 0.877, "r²SCAN": 0.857, "PBEsol": 0.783, "LDA": 0.81, "HSE06": 0.863}, {"member": "Hf₀.₅Zr₀.₅O₂ (ordered, in planes that alternate along a)", "note": "The potential steps by 0.17 V at the wall, and the periodic cell distorts that, which can move this charged defect's energies by about 0.08 eV. At 3 of its places the flat wall was no minimum, and all or part of it moved with no barrier. The wall rested on only one side of the defect, so no band passes it, and the highest climb is only an estimate from the clean barrier. Switching carries one part of the defect along, and a wall that leaves it behind wasn't calculated.", "r²SCAN+rVV10": 0.777, "r²SCAN": 0.775, "PBEsol": 0.7, "LDA": 0.706, "HSE06": 0.806}], "agreement": {"margin": 0.02, "all methods": {"on_each_member's_sign": {"agree": 2, "disagree": 0}, "on_each_pair's_order": {"agree": 1, "disagree": 0}}, "r²SCAN against r²SCAN+rVV10": {"on_each_member's_sign": {"agree": 2, "disagree": 0}, "on_each_pair's_order": {"agree": 1, "disagree": 0}, "mean_difference": -0.011, "mean_absolute_difference_as_percent_of_the_mean_size": 1.3, "mean_absolute_difference_in_changes_between_members_as_percent_of_their_mean_size": 18.0}, "PBEsol against r²SCAN+rVV10": {"on_each_member's_sign": {"agree": 2, "disagree": 0}, "on_each_pair's_order": {"agree": 1, "disagree": 0}, "mean_difference": -0.0855, "mean_absolute_difference_as_percent_of_the_mean_size": 10.3, "mean_absolute_difference_in_changes_between_members_as_percent_of_their_mean_size": 17.0}, "LDA against r²SCAN+rVV10": {"on_each_member's_sign": {"agree": 2, "disagree": 0}, "on_each_pair's_order": {"agree": 1, "disagree": 0}, "mean_difference": -0.069, "mean_absolute_difference_as_percent_of_the_mean_size": 8.3, "mean_absolute_difference_in_changes_between_members_as_percent_of_their_mean_size": 4.0}, "HSE06 against r²SCAN+rVV10": {"on_each_member's_sign": {"agree": 2, "disagree": 0}, "on_each_pair's_order": {"agree": 1, "disagree": 0}, "mean_difference": 0.0075, "mean_absolute_difference_as_percent_of_the_mean_size": 2.6, "mean_absolute_difference_in_changes_between_members_as_percent_of_their_mean_size": 43.0}}}]}